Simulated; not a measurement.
{"series": "Adsorption of single atoms on amorphous SiO₂ with 4.1 F per nm²", "what_changes": "the element", "about": "These values are gathered from the members' own records, and the series may have further members that aren't given here. A pair of members is compared in the methods that have both. The methods disagree on it if two put it in opposite orders, each by more than any stated margin, and it's otherwise too close to tell if one is within that margin. Signs are counted likewise. A percentage is null where the mean size is within the margin. Agreement between methods doesn't show that they're right.", "quantities": [{"quantity": "adsorption energy, in eV", "methods_and_checks": ["Plane-wave PAW DFT, with one adsorbate in a periodic slab's cell. A learned potential proposed the poses, r²SCAN+rVV10 relaxed the best, and the other functionals took its lowest structure, which they relaxed again on metals and left as it was elsewhere, so another form may be lower in them. Each value is for the lowest structure found in which the adsorbate stays whole, counted from the clean slab and the free adsorbate, and is negative for binding. A member that reacted in every start, or in effect in its lowest structure, is missing. Reactions weren't searched for and no barrier was calculated, so a member with no remark on a lower product may be only metastable too. Members can also differ in their cell, as each one's coverage shows, and unlike surfaces in their slab's thickness and in how fully they're ended."], "members": [{"member": "H", "note": "0.7 per nm²; H bonded to the surface's O at 0.96 Å, with 1 Si–O bond of the slab opened; counted from a metastable form of the clean slab; its class is unchecked against measurements; its own record has a doubt", "r²SCAN+rVV10": -0.25, "rev-vdW-DF2": -0.49, "RPBE-D3": -0.58, "HSE06-D3": -0.32, "ωB97M-V": -0.08}, {"member": "N", "note": "0.7 per nm²; N bonded to the surface's Si at 1.77 Å, with 1 Si–O bond of the slab opened, reaching below the outermost atoms; counted from a metastable form of the clean slab; its class is unchecked against measurements; its own record has a doubt", "r²SCAN+rVV10": -0.77, "rev-vdW-DF2": -1.15, "RPBE-D3": -1.04, "HSE06-D3": -0.86, "ωB97M-V": -0.68}, {"member": "O", "note": "0.7 per nm²; O bonded to the surface's Si at 1.66 Å, with 1 Si–O bond of the slab opened, reaching below the outermost atoms; counted from a metastable form of the clean slab; its class is unchecked against measurements; its own record has a doubt", "r²SCAN+rVV10": -1.6, "rev-vdW-DF2": -1.96, "RPBE-D3": -1.62, "HSE06-D3": -1.43, "ωB97M-V": -1.49}, {"member": "F", "note": "0.7 per nm²; F bonded to the surface's Si at 1.57 Å, with 1 Si–O bond of the slab opened; counted from a metastable form of the clean slab; its class is unchecked against measurements", "r²SCAN+rVV10": -1.71, "rev-vdW-DF2": -1.9, "RPBE-D3": -1.77, "HSE06-D3": -1.44, "ωB97M-V": -1.45}, {"member": "Cl", "note": "0.7 per nm²; no bond to the surface, reaching below the outermost atoms; counted from a metastable form of the clean slab; its class is unchecked against measurements", "r²SCAN+rVV10": -0.38, "rev-vdW-DF2": -0.4, "RPBE-D3": -0.32, "HSE06-D3": -0.32, "ωB97M-V": -0.25}], "agreement": {"margin": 0.05, "all methods": {"on_each_member's_sign": {"agree": 5, "disagree": 0}, "on_each_pair's_order": {"agree": 8, "disagree": 2}}, "rev-vdW-DF2 against r²SCAN+rVV10": {"on_each_member's_sign": {"agree": 5, "disagree": 0}, "on_each_pair's_order": {"agree": 8, "disagree": 2}, "mean_difference": -0.238, "mean_absolute_difference_as_percent_of_the_mean_size": 25.3, "mean_absolute_difference_in_changes_between_members_as_percent_of_their_mean_size": 21.5}, "RPBE-D3 against r²SCAN+rVV10": {"on_each_member's_sign": {"agree": 5, "disagree": 0}, "on_each_pair's_order": {"agree": 9, "disagree": 1}, "mean_difference": -0.124, "mean_absolute_difference_as_percent_of_the_mean_size": 15.7, "mean_absolute_difference_in_changes_between_members_as_percent_of_their_mean_size": 24.9}, "HSE06-D3 against r²SCAN+rVV10": {"on_each_member's_sign": {"agree": 5, "disagree": 0}, "on_each_pair's_order": {"agree": 8, "disagree": 0, "too_close_to_tell": 2}, "mean_difference": 0.068, "mean_absolute_difference_as_percent_of_the_mean_size": 14.0, "mean_absolute_difference_in_changes_between_members_as_percent_of_their_mean_size": 23.2}, "ωB97M-V against r²SCAN+rVV10": {"on_each_member's_sign": {"agree": 5, "disagree": 0}, "on_each_pair's_order": {"agree": 9, "disagree": 0, "too_close_to_tell": 1}, "mean_difference": 0.152, "mean_absolute_difference_as_percent_of_the_mean_size": 16.1, "mean_absolute_difference_in_changes_between_members_as_percent_of_their_mean_size": 9.7}}}]}